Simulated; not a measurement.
{"formula": "Bi2CmTiNbO9", "space_group": "P2_1", "property": "Bader charges", "method": {"name": "r²SCAN, with Bader's analysis of the density", "program": "our DFT code", "known_error": "In our tests on over 100 crystals, our DFT code's and VASP's mean charges of an element differed by 0.01 e in the median, and by about 0.3 e at most, in perchlorates, where our DFT code's match a calculation with all the electrons."}, "notes": ["Sites are numbered by element in the order of the structure's list, and are given only where an element's atoms differ by 0.05 e or more.", "A Bader charge is not an oxidation state: in a salt it's usually smaller, and in an alloy it also counts how the atoms share the space.", "Our own script averages the atoms' charges, and gives any maximum of the density on a bond between two like atoms of a non-metal or metalloid to those atoms.", "The values leave out spin–orbit coupling.", "The remaining notes are on the crystal's structure and ground state.", "Nearly all the compounds of Cm from which the hull is built are copies of like elements' compounds, so a missing competing phase is likelier than usual.", "With spin–orbit coupling a gap in r²SCAN is usually too narrow, so it needn't be nearer the real one than the gap without.", "r²SCAN can choose the wrong magnetic order, or give one to a crystal that really has none."], "structure": {"cell": {"a": 5.411, "b": 5.449, "c": 12.856, "beta": 101.75}, "sites": [["Bi", "2a", 0.0226, 0.0094, 0.1016], ["Bi", "2a", 0.4265, 1, 0.8975], ["Cm", "2a", 0.2446, 0.0432, 0.4999], ["Ti", "2a", 0.3336, 0.5731, 0.6709], ["Nb", "2a", 0.1751, 0.5767, 0.3294], ["O", "2a", 0.0266, 0.8129, 0.6237], ["O", "2a", 0.0231, 0.582, 0.1865], ["O", "2a", 0.0949, 0.3139, 0.6243], ["O", "2a", 0.2367, 0.78, 0.9988], ["O", "2a", 0.2623, 0.2805, 0.999], ["O", "2a", 0.3285, 0.5904, 0.8095], ["O", "2a", 0.3276, 0.6103, 0.4991], ["O", "2a", 0.367, 0.892, 0.3284], ["O", "2a", 0.4691, 0.3887, 0.3286]], "relaxed_in": "r²SCAN", "starting_structure": "a guess, made by putting other elements into another crystal's structure, with its cell estimated from like compounds, by learned potentials and a fit to DFT's volumes"}, "values": {"mean_charges_e": {"Bi": 1.99, "Cm": 2.14, "Ti": 2.33, "Nb": 2.84, "O": -1.25}, "charges_of_unlike_sites_e": {"O1": -1.29, "O2": -1.2, "O3": -1.29, "O4": -1.23, "O5": -1.23, "O6": -1.19, "O7": -1.35, "O8": -1.25, "O9": -1.24}, "mean_basin_volumes_Å3": {"Bi": 18.8, "Cm": 15.8, "Ti": 7.0, "Nb": 9.1, "O": 12.9}}, "ground_state": {"method": "r²SCAN", "program": "our DFT code", "energy_above_hull_meV_per_atom": 0, "magnetic_order": "antiferromagnetic"}, "notes_on_the_results": {"notes": ["The remaining notes are on the crystal's structure and ground state.", "Without spin–orbit coupling, a wide gap in r²SCAN of an oxide of Bi is typically within about 10% of the measured edge of absorption."]}, "run_times": {"this_property": ["Our DFT code, r²SCAN single point with Bader charges (28 atoms, 112 k-points, spin-polarised): 4.1 min on 16 vCPUs (Intel Xeon)."]}}